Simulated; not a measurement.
{"property": "how strain changes a point defect's energies", "host": "zinc-blende InP", "formula": "InP", "defect": "an interstitial H", "symbol": "H_i", "method": "Plane-wave PAW DFT, in a supercell of 256 sites with one k-point away from Γ, Gaussian smearing of 0.01 eV and no symmetry, at 0 K and without vibrations, dispersion or spin–orbit coupling. Each charge starts from its own lowest site, structure and spin, which a search of many sites, rebonded shapes and random moves had found in r²SCAN and HSE06, without strain and with an older build. HSE06 relaxed the atoms to 0.005 eV/Å without strain, and to 0.01 at each strain of the series. DD-r²SCAN and r²SCAN each moved the atoms again, without strain. Each method has its own lattice and elastic constants, and its cutoff's middle is 510 eV in HSE06, 570 eV in DD-r²SCAN and 570 eV in r²SCAN. DD-r²SCAN is a dielectric-dependent global hybrid on r²SCAN, whose 10.3% of exact exchange is the inverse of r²SCAN's optical permittivity. Each relaxed cell was searched for lower electronic states. A strained one starts from the unstrained structure and magnetic order, so another form may come lower under strain. Dipoles come from the stress less the perfect supercell's, averaged over the defect's own symmetry. Charged formation energies have Kumagai and Oba's correction, with r²SCAN's static permittivity and its slope in the strain. Their dipoles take the band edge's own slope, in place of the program's estimated offset.", "known_error": "Against measurements, and as a share of their mean size, HSE06 missed the volumes of 12 dopants in Si, Ge, GaAs and diamond by 20% on average, the pressure shifts of 16 levels in Si, Ge, GaAs and InP by 19%, and the traceless dipoles of 6 defects in Si and diamond by 26%, with every clear sign right. Most of those levels' shifts are largely the band's own. No other host was checked, and so no oxide or nitride.", "definitions": "Strain and stress are positive in tension. The conventional cell's a lies along x and its b in the plane of x and y, and tensors are listed as xx, yy, zz, yz, xz and xy. The elastic dipole is minus the formation energy's slope in the strain, with the atoms' chemical potentials fixed. The relaxation volume is that energy's slope in the pressure, where 1 Å³ is 6.24 meV/GPa. It's the crystal's change of volume at a fixed number of sites. An atom's listed neighbours are only its nearest, and may leave out bonds that are over about a tenth longer. A charged defect's values depend on where its electrons go, and have the Fermi level tied to the valence band's top unless they name the conduction band. Where a strain splits either edge, dipoles and slopes take its mean, while the series takes the highest valence state and the lowest conduction one. Under biaxial strain the crystal is a film on the named plane with a free face, and under uniaxial stress a bar along the named direction with free sides, both by linear elasticity. Slopes are for the printed orientation under each equivalent plane or direction. The series takes at each sign the one that lowers the energy most, as if the defect could turn. Each charge is oriented and turned by itself, so the difference of two charges' printed slopes needn't be a level's.", "notes": [], "host_crystal": {"space_group": "F-43m", "a_b_c_Å": {"HSE06": [5.902, 5.902, 5.902], "DD-r²SCAN": [5.892, 5.892, 5.892], "r²SCAN": [5.907, 5.907, 5.907]}, "volume_per_atom_Å3": {"HSE06": 25.7, "DD-r²SCAN": 25.57, "r²SCAN": 25.76}, "bulk_modulus_GPa": {"HSE06": 69, "DD-r²SCAN": 71, "r²SCAN": 68}, "elastic_constants_in_HSE06_GPa": {"C11": 100, "C12": 54, "C44": 47}, "band_gap_eV": {"HSE06": 1.36, "DD-r²SCAN": 1.53, "r²SCAN": 1.03}, "gap_under_pressure_meV_per_GPa": {"HSE06": 88.6, "DD-r²SCAN": 87.6, "r²SCAN": 85.4}, "dipole_to_add_per_unit_charge_for_the_conduction_band_in_HSE06_eV": [6.1, 6.1, 6.1, 0.0, 0.0, 0.0]}, "states": [{"charge": 1, "net_spin_μB": 0, "structure_in_HSE06": {"point_group_within_0.04_Å": "3m", "in_words": "One H lies between the sites, with 1 P at 1.42 Å. The host's other largest moves are In by 0.64 Å and P by 0.39 Å.", "nearest_atoms_Å": ["H 0.00 0.00 0.00", "P -0.82 0.82 0.82", "In 1.25 -1.25 -1.25"]}, "Bader_charges_and_volumes_in_HSE06": "H -0.55 e and 9.1 Å³; the perfect host's In +0.99 e and 21.4 Å³; the perfect host's P -0.99 e and 30.0 Å³", "elastic_dipole_eV": {"HSE06": [6.2, 6.2, 6.2, 1.1, -1.1, -1.1], "DD-r²SCAN": [6.2, 6.2, 6.2, 1.0, -1.0, -1.0], "r²SCAN": [6.0, 6.0, 6.0, 0.9, -0.9, -0.9]}, "relaxation_volume_Å3": {"HSE06": 14.3, "DD-r²SCAN": 13.9, "r²SCAN": 14.1}, "relaxation_volume_with_the_Fermi_level_at_the_conduction_band_Å3": {"HSE06": 28.4, "DD-r²SCAN": 27.9, "r²SCAN": 27.8}, "slopes_of_the_formation_energy": {"meV_per_%_of_biaxial_strain": {"(0 0 1), (0 1 0), (1 0 0)": {"HSE06": -57, "DD-r²SCAN": -56, "r²SCAN": -55}}, "meV_per_%_of_strain_under_uniaxial_stress": {"[1 1 0], [0 1 -1], [1 0 1]": {"HSE06": -17, "DD-r²SCAN": -18, "r²SCAN": -18}, "[1 -1 0], [1 0 -1], [0 1 1]": {"HSE06": -39, "DD-r²SCAN": -38, "r²SCAN": -37}}}}, {"charge": -1, "net_spin_μB": 0, "structure_in_HSE06": {"point_group_within_0.04_Å": "3m", "in_words": "One H lies between the sites, with 1 In at 2.06 Å and 3 In at 2.45 to 2.46 Å. The host's other largest moves are In by 0.39 Å.", "nearest_atoms_Å": ["H 0.00 0.00 0.00", "In 1.19 1.19 -1.19", "In -1.45 1.35 1.45", "In -1.45 -1.45 -1.35", "In 1.35 -1.46 1.46"]}, "Bader_charges_and_volumes_in_HSE06": "H -0.55 e and 8.2 Å³", "elastic_dipole_eV": {"HSE06": [0.4, 0.4, 0.4, 0.6, 0.6, -0.6], "DD-r²SCAN": [0.5, 0.5, 0.5, 0.6, 0.6, -0.6], "r²SCAN": [0.4, 0.4, 0.4, 0.6, 0.6, -0.6]}, "relaxation_volume_Å3": {"HSE06": 1.0, "DD-r²SCAN": 1.0, "r²SCAN": 0.8}, "relaxation_volume_with_the_Fermi_level_at_the_conduction_band_Å3": {"HSE06": -13.2, "DD-r²SCAN": -13.0, "r²SCAN": -12.8}, "slopes_of_the_formation_energy": {"meV_per_%_of_biaxial_strain": {"(0 0 1), (0 1 0), (1 0 0)": {"HSE06": -4, "DD-r²SCAN": -4, "r²SCAN": -3}}, "meV_per_%_of_strain_under_uniaxial_stress": {"[1 1 0], [1 0 -1], [0 1 -1]": {"HSE06": 4, "DD-r²SCAN": 4, "r²SCAN": 4}, "[1 -1 0], [0 1 1], [1 0 1]": {"HSE06": -8, "DD-r²SCAN": -8, "r²SCAN": -7}}}}], "levels": [{"transition": "(+1/-1)", "notes": ["In r²SCAN it lies outside the gap."], "above_the_valence_band_eV": {"HSE06": 1.32, "DD-r²SCAN": 1.29, "r²SCAN": 1.03}, "growth_of_its_distance_from_the_valence_band_meV_per_GPa": {"HSE06": -42, "DD-r²SCAN": -40, "r²SCAN": -42}, "growth_of_its_distance_from_the_conduction_band_meV_per_GPa": {"HSE06": 130, "DD-r²SCAN": 128, "r²SCAN": 127}}], "agreement_of_the_methods": "Each of the defect's volumes and slopes has 3 methods. Of the 9 that aren't close to zero, they agree on every sign, and their range is a median 3% of the largest size. They agree on the order of the charges' volumes.", "series_in_HSE06": {"hydrostatic_pressure": {"volume_change_%": [-1.5, 0.0, 1.5], "pressure_GPa": [1.08, 0.0, -1.0], "band_gap_eV": [1.456, 1.364, 1.272], "charge_+1": {"change_in_formation_energy_meV": [94, 0, -91], "the_same_at_the_conduction_band_meV": [185, 0, -183], "mean_distance_from_H_to_its_1_nearest_P_Å": [1.417, 1.419, 1.42]}, "charge_-1": {"change_in_formation_energy_meV": [5, 0, -7], "mean_distance_from_H_to_its_1_nearest_In_Å": [2.081, 2.056, 2.046]}, "(+1/-1)_above_the_valence_band_eV": [1.275, 1.319, 1.361], "notes": ["At +1.5%, (+1/-1) lies in the conduction band, so the charge -1 isn't stable in the gap there, though the supercell holds it."]}, "biaxial_strain_on_(0 0 1)_unless_another_is_named": {"strain_%": [-2.0, -1.0, 0.0, 1.0, 2.0], "stress_GPa": [-2.05, -0.99, 0.0, 0.94, 1.82], "volume_change_per_unit_strain": 0.93, "band_gap_eV": [1.398, 1.384, 1.364, 1.24, 1.119], "rise_of_the_valence_top_beyond_its_mean_slope_meV": [75, 36, 0, 66, 127], "what_spin–orbit_coupling_would_add_to_that_rise_meV": [-3, -2, 0, -21, -28], "charge_+1": {"change_in_formation_energy_meV": [171, 89, 0, 5, 1], "the_same_at_the_conduction_band_meV": [205, 109, 0, -119, -244], "mean_distance_from_H_to_its_1_nearest_P_Å": [1.419, 1.418, 1.419, 1.42, 1.421]}, "charge_-1": {"change_in_formation_energy_meV": [-65, -31, 0, -68, -130], "mean_distance_from_H_to_its_1_nearest_In_Å": [2.123, 2.111, 2.056, 2.05, 2.028]}, "(+1/-1)_above_the_valence_band_eV": [1.201, 1.259, 1.319, 1.282, 1.254], "notes": ["At +1% and +2%, (+1/-1) lies in the conduction band, so the charge -1 isn't stable in the gap there, though the supercell holds it."]}, "uniaxial_stress_along_[1 1 0]_unless_another_is_named": {"strain_%": [-1.0, 0.0, 1.0], "stress_GPa": [-0.97, 0.0, 0.94], "volume_change_per_unit_strain": 0.46, "band_gap_eV": [1.339, 1.364, 1.302], "rise_of_the_valence_top_beyond_its_mean_slope_meV": [51, 0, 32], "what_spin–orbit_coupling_would_add_to_that_rise_meV": [-18, 0, -8], "charge_+1": {"direction": ["[1 1 0]", null, "[1 -1 0]"], "change_in_formation_energy_meV": [69, 0, -10], "the_same_at_the_conduction_band_meV": [44, 0, -72], "mean_distance_from_H_to_its_1_nearest_P_Å": [1.419, 1.419, 1.42]}, "charge_-1": {"direction": ["[1 1 0]", null, "[1 -1 0]"], "change_in_formation_energy_meV": [-59, 0, -41], "mean_distance_from_H_to_its_1_nearest_In_Å": [2.128, 2.056, 2.037]}, "(+1/-1)_above_the_valence_band_eV": [1.255, 1.319, 1.304], "notes": ["At +1%, (+1/-1) lies in the conduction band, so the charge -1 isn't stable in the gap there, though the supercell holds it."]}}, "run_times": ["HSE06 relaxation and search for lower states of the perfect supercell, in the DFT code (256 atoms): 87 s on one H200.", "HSE06 relaxation and search for lower states, in the DFT code, 2 runs (257 atoms): 98 to 103 s each on one H200.", "HSE06 relaxations and searches for lower states under strain of the perfect supercell, in the DFT code, 3 runs (256 atoms): 165 to 314 s each on one H200.", "HSE06 relaxations and searches for lower states under strain of the perfect supercell, in the DFT code (256 atoms): 186 s on one H100.", "HSE06 relaxations and searches for lower states under strain, in the DFT code (257 atoms): 768 s on one H200.", "HSE06 relaxations and searches for lower states under strain, in the DFT code (257 atoms): 802 s on one H100.", "DD-r²SCAN relaxation and search for lower states of the perfect supercell, in the DFT code (256 atoms): 119 s on one H200.", "DD-r²SCAN relaxation and search for lower states, in the DFT code, 2 runs (257 atoms): 131 s each on one H200.", "r²SCAN relaxation and search for lower states of the perfect supercell, in the DFT code (256 atoms): 238 s on 32 vCPUs (AMD EPYC).", "r²SCAN relaxation and search for lower states, in the DFT code, 2 runs (257 atoms): 231 to 325 s each on 32 vCPUs (AMD EPYC)."]}